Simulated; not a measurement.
{"material": "C2/m Sc₂Si₂O₇(010) on R-3 MgPdF₆(21-3-2)", "family": "junctions of semiconductors and insulators", "design": {"substrate": "MgPdF6", "film": "Sc2Si2O7", "fit": 1}, "method": "One abrupt interface between two stoichiometric slabs in vacuum, at 0 K, with the film strained to the substrate. Indices are on the axes of each space group's standard setting. Each crystal was relaxed beforehand in r²SCAN+rVV10 in VASP. The learned potential PET-MAD ranked its faces and endings, and with D3 chose the arrangement, and but for magnetic metals and some other magnets set the film's thinning and inner displacements and each slab's far face, which DFT holds as they are. r²SCAN+rVV10 in our DFT code (PAW, 480 eV, dipole correction) relaxed up to 6 Å on each side of the interface, and the same atoms of each slab alone, for up to three pairs of endings. The values are those of the pair with the highest work of separation less the cost of its two cuts, which is the potential's less what the bare slabs gain in DFT. Band edges are those of the unstrained bulk crystals in HSE06, plus any spin–orbit shift from r²SCAN in VASP, lined up by the atoms' potentials in each slab's middle, and followed to the interface along any field there.", "check_against_measurements": {"summary": "The valence offsets were compared with published measurements on 103 pairs, whatever face was measured, and the conduction offsets on 40, many of them derived from measured gaps. They were 0.91 and 0.93 eV off (root mean square). Half of the valence offsets were within 0.38 eV, but 19 missed by over 1 eV, and the worst by 3.9 eV. Sorted afterwards, those with a face that is said to be made neutral by a partly filled plane, or with a warning of a field, did no better than predicting no change, and those with a gap of over 6 eV were about 1.2 eV off. The work and the dipole are unchecked. About a fifth of the library was added after this comparison: most of its magnets, ordered alloys and semimetals, every crystal of over 24 atoms, and those with Pr, Nd or a noble gas.", "properties": {"valence offset": {"bar": "missed, with a mean error in a change of 0.92 eV, against a bar of 0.35 and 1.76 for predicting no change", "least_change_taken_as_resolved": "0.95 eV"}, "conduction offset": {"bar": "missed, with a mean error in a change of 0.70 eV, against a bar of 0.35 and 1.42 for predicting no change", "least_change_taken_as_resolved": "0.95 eV"}}}, "known_limit": "Our DFT code often warns that a k-mesh, which is shifted off Γ, lacks the crystal's symmetry. For 107 bulk crystals with that warning, the HSE06 gaps were within 0.1 eV of VASP's. Its effect on the slabs is untested.", "warnings": ["Nothing tests how far the two crystals would react in time, or whether this interface could be grown. Other faces, endings or oxygen contents can give very different values."], "caution": "Some of these results are doubtful; see the notes after them.", "substrate": {"formula": "MgPdF6", "space_group": "R-3", "lattice_lengths_A": [4.859, 4.859, 13.521], "face": "(21-3-2)", "cells_in_the_ending": 1, "outer_planes_before_relaxing": "F₂, F at 0.6 Å, MgPdF at 1.4 Å, F at 1.6 Å (the cut goes through a plane of F₂, and leaves it partly filled, with F)", "on_the_relaxed_bare_face": "each element's outermost atom lies at a depth of 0.0 Å for F, 1.3 Å for Pd and 1.7 Å for Mg", "hse06_gap_eV": 4.24, "r2scan_rvv10_gap_without_spin_orbit_coupling_eV": 2.47, "spin_orbit_coupling_included": true, "bare_ionisation_energy_eV": 11.22, "bare_electron_affinity_eV": 6.98}, "film": {"formula": "Sc2Si2O7", "space_group": "C2/m", "lattice_lengths_A": [6.513, 8.496, 4.681], "face": "(010)", "cells_in_the_ending": 1, "outer_planes_before_relaxing": "ScO₂, Si₂O₃ at 1.6 Å, ScO₂ at 3.1 Å", "on_the_relaxed_bare_face": "each element's outermost atom lies at a depth of 0.0 Å for O, 0.1 Å for Sc and 1.3 Å for Si", "note": "The lattice lengths are the unstrained crystal's, and the bare levels the strained film's.", "hse06_gap_eV": 6.39, "r2scan_rvv10_gap_without_spin_orbit_coupling_eV": 4.94, "spin_orbit_coupling_included": false, "bare_ionisation_energy_eV": 7.34, "bare_electron_affinity_eV": 0.96}, "fit": "2 cells of Sc₂Si₂O₇(010) on 1 of MgPdF₆(21-3-2), with [101] along [2-201], in 59.5 Å² and 206 atoms; the film is strained by +1.8% and −1.7% in the plane and −0.5% along its normal", "values": {"valence_offset_eV": 2.53, "conduction_offset_eV": 4.68, "work_of_separation_J_per_m2": 1.24, "shortest_distance_across_A": 1.93, "interface_dipole_eV": -1.35, "alignment": "staggered (type II), with the lower conduction edge in MgPdF₆ and the higher valence edge in Sc₂Si₂O₇"}, "standard_errors": {}, "definitions": {"valence_offset_eV": "The film's valence edge less the substrate's.", "conduction_offset_eV": "The film's conduction edge less the substrate's.", "work_of_separation_J_per_m2": "The energy to part the interface into two relaxed slabs, with the film still strained.", "shortest_distance_across_A": "The shortest distance between an atom of the substrate and one of the film.", "interface_dipole_eV": "How far joining raises the film's levels against the substrate's, from where a common vacuum level puts them."}, "search": ["the learned potential PET-MAD, with D3's dispersion, relaxed 32 placings, and has a work of separation of 1.49 J/m² for this one", "MgPdF₆ ends, before relaxing and in one cell of its face, in F₂, F at 0.6 Å, MgPdF at 1.4 Å, F at 1.6 Å (the cut goes through a plane of F₂, and leaves it partly filled, with F)", "Sc₂Si₂O₇ ends, before relaxing and in one cell of its face, in ScO₂, Si₂O₃ at 1.6 Å, ScO₂ at 3.1 Å"], "other_endings": [], "bonding": "shortest distance across 1.93 Å (O–Pd, the film's atom first); contacts within 1.17 times their covalent radii and 0.7 Å of both atoms' shortest: O–Pd 1.7 per nm² at 1.93 Å, O–Mg 1.7 per nm² at 1.97 Å, Sc–F 6.7 per nm² at 2.02–2.49 Å", "structure": {"cell_A": [[7.197, 0.0, 0.0], [2.645, 8.271, 0.0], [0.0, 0.0, 53.76]], "symbols": "F F F Mg Pd F F F F F F Mg Pd F F F F F F Mg Pd F F F F F F Mg Pd F F F F F F Mg Pd F F F F F F Mg Pd F F F F F F Mg Pd F F F F F F Mg Pd F F F F F F Mg Pd F F F F F F Mg Pd F F F F F F Mg Pd F F F F F F Mg Pd F F F Sc O O Si Si O O O O O Sc Sc O O Si Si O O O O O Sc Sc O O Si Si O O O O O Sc Sc O O Si Si O O O O O Sc Sc O O Si Si O O O O O Sc Sc O O Si Si O O O O O Sc Sc O O Si Si O O O O O Sc Sc O O Si Si O O O O O Sc Sc O O Si Si O O O O O Sc Sc O O Si Si O O O O O Sc", "substrate_atoms": 96, "positions_from_the_learned_potential_A": [[7.38, 1.14, 6.81], [7.1, 3.78, 6.91], [2.27, 2.69, 7.57], [3.84, 2.19, 8.53], [7.61, 2.46, 8.11], [6.57, 5.99, 8.52], [3.6, 0.33, 8.37], [5.74, 2.28, 8.62], [8.67, 7.59, 9.04], [1.01, 1.06, 9.36], [7.86, 3.78, 9.53], [3.21, 7.53, 9.91], [6.89, 7.38, 9.72], [3.22, 2.88, 10.15], [2.98, 5.58, 10.06], [5.09, 7.21, 10.37], [5.36, 4.42, 10.62], [7.54, 6.18, 11.04], [4.5, 0.63, 10.96], [7.21, 4.25, 11.32], [3.6, 4.3, 11.38], [2.57, 7.92, 11.67], [6.84, 2.34, 11.67], [1.84, 4.13, 12.1], [2.07, 1.23, 12.17], [4.24, 2.99, 12.61], [3.96, 5.71, 12.61], [3.93, 1.04, 12.86], [7.51, 1.05, 12.92], [6.55, 4.7, 13.17], [6.22, 7.4, 13.23], [5.75, 0.84, 13.61], [8.65, 6.29, 13.75], [3.62, 8.0, 14.13], [7.85, 2.43, 14.19], [3.28, 6.09, 14.45], [6.88, 6.09, 14.45], [3.27, 1.47, 14.72], [2.94, 4.17, 14.78], [5.11, 5.88, 15.16], [5.37, 3.06, 15.3], [7.54, 4.77, 15.68], [7.21, 7.47, 15.74], [7.2, 2.85, 16.0], [3.6, 2.85, 16.0], [2.63, 6.51, 16.27], [6.85, 0.94, 16.33], [1.83, 2.65, 16.71], [4.73, 8.1, 16.84], [4.26, 1.54, 17.23], [3.93, 4.24, 17.28], [6.56, 7.89, 17.55], [2.96, 7.89, 17.55], [6.55, 3.28, 17.82], [6.22, 5.98, 17.88], [8.39, 7.69, 18.26], [8.65, 4.87, 18.39], [3.62, 6.58, 18.77], [0.65, 1.0, 18.83], [3.28, 4.66, 19.1], [6.88, 4.66, 19.1], [3.27, 0.04, 19.36], [2.94, 2.74, 19.42], [5.11, 4.45, 19.8], [5.37, 1.63, 19.94], [7.54, 3.34, 20.32], [7.25, 6.06, 20.37], [7.2, 1.44, 20.65], [3.59, 1.43, 20.64], [2.63, 5.11, 20.95], [9.46, 7.8, 21.08], [1.83, 1.25, 21.4], [4.71, 6.73, 21.63], [4.19, 0.13, 21.95], [3.92, 2.79, 21.95], [6.6, 6.48, 22.11], [2.93, 6.47, 22.27], [6.61, 1.91, 22.5], [6.16, 4.62, 22.49], [8.35, 6.26, 23.04], [1.42, 3.55, 23.21], [3.58, 5.14, 23.49], [3.2, 7.76, 23.67], [3.25, 3.23, 23.68], [6.79, 3.35, 23.77], [5.53, 7.22, 24.87], [2.88, 1.77, 24.96], [5.02, 3.13, 24.42], [5.35, 0.28, 24.32], [7.4, 2.05, 25.08], [6.89, 4.79, 25.0], [9.33, 7.41, 25.32], [3.97, 0.32, 25.67], [3.36, 6.1, 25.89], [7.51, 6.98, 26.26], [5.05, 1.66, 26.52], [7.37, 2.06, 46.85], [6.83, 0.13, 46.94], [5.62, 8.12, 46.95], [2.88, 0.73, 45.6], [9.58, 7.52, 45.6], [8.69, 6.19, 45.73], [1.38, 1.41, 45.41], [3.88, 6.83, 45.41], [5.93, 8.19, 44.23], [6.52, 0.06, 44.23], [7.37, 2.06, 43.82], [7.55, 8.26, 42.93], [1.83, 2.16, 42.61], [3.43, 6.09, 42.61], [3.03, 6.95, 41.28], [2.23, 1.3, 41.28], [3.94, 8.27, 41.28], [8.71, 7.54, 41.28], [3.75, 0.7, 41.28], [3.43, 6.1, 39.94], [1.83, 2.15, 39.94], [7.55, 8.26, 39.66], [7.37, 2.06, 38.67], [6.57, 0.08, 38.39], [5.89, 8.17, 38.39], [2.84, 0.75, 37.05], [2.42, 7.5, 37.05], [8.68, 6.2, 37.05], [1.33, 1.34, 37.05], [3.93, 6.9, 37.05], [5.89, 8.17, 35.71], [6.57, 0.08, 35.71], [7.37, 2.06, 35.43], [7.55, 8.26, 34.45], [1.83, 2.15, 34.16], [3.43, 6.1, 34.16], [3.03, 6.95, 32.82], [2.23, 1.3, 32.82], [3.94, 8.27, 32.82], [8.71, 7.54, 32.82], [3.75, 0.7, 32.82], [3.44, 6.1, 31.5], [1.83, 2.16, 31.51], [7.56, 8.24, 31.14], [7.33, 2.07, 30.28], [9.16, 8.27, 29.85], [5.9, 8.22, 29.89], [2.72, 0.83, 28.64], [2.49, 7.44, 28.52], [8.87, 6.06, 28.5], [1.2, 1.36, 28.71], [4.03, 6.87, 28.61], [2.8, 0.02, 27.18], [9.56, 8.26, 27.12], [7.13, 2.08, 27.14], [5.09, 6.19, 46.85], [4.55, 4.27, 46.94], [7.9, 3.99, 46.95], [7.8, 4.87, 45.6], [4.66, 3.38, 45.6], [3.77, 2.06, 45.73], [6.3, 5.55, 45.41], [6.16, 2.7, 45.41], [8.21, 4.05, 44.23], [4.25, 4.2, 44.23], [5.09, 6.19, 43.82], [2.63, 4.12, 42.93], [6.75, 6.29, 42.61], [5.7, 1.96, 42.61], [5.3, 2.81, 41.28], [7.15, 5.44, 41.28], [6.22, 4.13, 41.28], [3.79, 3.41, 41.28], [8.67, 4.83, 41.28], [5.71, 1.97, 39.94], [6.75, 6.28, 39.94], [2.63, 4.12, 39.66], [5.09, 6.19, 38.67], [4.29, 4.22, 38.39], [8.17, 4.03, 38.39], [7.76, 4.88, 37.05], [4.69, 3.37, 37.05], [3.76, 2.06, 37.05], [6.25, 5.48, 37.05], [6.21, 2.76, 37.05], [8.17, 4.03, 35.71], [4.29, 4.21, 35.71], [5.09, 6.19, 35.43], [2.63, 4.12, 34.45], [6.75, 6.28, 34.16], [5.7, 1.97, 34.16], [5.3, 2.81, 32.82], [7.15, 5.44, 32.82], [6.22, 4.13, 32.82], [3.79, 3.41, 32.82], [8.67, 4.83, 32.82], [5.69, 1.93, 31.52], [6.76, 6.3, 31.5], [2.62, 4.14, 31.16], [5.13, 6.18, 30.18], [4.29, 4.25, 29.94], [8.13, 4.05, 29.97], [7.81, 4.85, 28.56], [4.62, 3.37, 28.6], [3.53, 2.2, 28.63], [6.35, 5.6, 28.61], [6.06, 2.64, 28.78], [7.97, 3.86, 27.32], [4.57, 4.21, 27.25], [5.08, 6.04, 26.91]], "relaxed_positions_A": [[7.38, 1.14, 6.81], [7.1, 3.78, 6.91], [2.27, 2.69, 7.57], [3.84, 2.19, 8.53], [7.61, 2.46, 8.11], [6.57, 5.99, 8.52], [3.6, 0.33, 8.37], [5.74, 2.28, 8.62], [8.67, 7.59, 9.04], [1.01, 1.06, 9.36], [7.86, 3.78, 9.53], [3.21, 7.53, 9.91], [6.89, 7.38, 9.72], [3.22, 2.88, 10.15], [2.98, 5.58, 10.06], [5.09, 7.21, 10.37], [5.36, 4.42, 10.62], [7.54, 6.18, 11.04], [4.5, 0.63, 10.96], [7.21, 4.25, 11.32], [3.6, 4.3, 11.38], [2.57, 7.92, 11.67], [6.84, 2.34, 11.67], [1.84, 4.13, 12.1], [2.07, 1.23, 12.17], [4.24, 2.99, 12.61], [3.96, 5.71, 12.61], [3.93, 1.04, 12.86], [7.51, 1.05, 12.92], [6.55, 4.7, 13.17], [6.22, 7.4, 13.23], [5.75, 0.84, 13.61], [8.65, 6.29, 13.75], [3.62, 8.0, 14.13], [7.85, 2.43, 14.19], [3.28, 6.09, 14.45], [6.88, 6.09, 14.45], [3.27, 1.47, 14.72], [2.94, 4.17, 14.78], [5.11, 5.88, 15.16], [5.37, 3.06, 15.3], [7.54, 4.77, 15.68], [7.21, 7.47, 15.74], [7.2, 2.85, 16.0], [3.6, 2.85, 16.0], [2.63, 6.51, 16.27], [6.85, 0.94, 16.33], [1.83, 2.65, 16.71], [4.73, 8.1, 16.84], [4.26, 1.54, 17.23], [3.93, 4.24, 17.28], [6.56, 7.89, 17.55], [2.96, 7.89, 17.55], [6.55, 3.28, 17.82], [6.22, 5.98, 17.88], [8.39, 7.69, 18.26], [8.65, 4.87, 18.39], [3.62, 6.58, 18.77], [0.65, 1.0, 18.83], [3.28, 4.66, 19.1], [6.88, 4.66, 19.1], [3.27, 0.04, 19.36], [2.94, 2.74, 19.42], [5.11, 4.45, 19.8], [5.37, 1.63, 19.94], [7.54, 3.34, 20.32], [7.21, 6.05, 20.38], [7.19, 1.43, 20.67], [3.59, 1.42, 20.65], [2.65, 5.11, 20.91], [9.47, 7.79, 21.04], [1.84, 1.23, 21.38], [4.73, 6.73, 21.6], [4.21, 0.11, 21.91], [3.91, 2.77, 21.96], [6.57, 6.47, 22.19], [2.94, 6.46, 22.25], [6.61, 1.87, 22.48], [6.19, 4.58, 22.44], [8.36, 6.21, 22.98], [1.45, 3.51, 23.15], [3.61, 5.12, 23.43], [3.2, 7.74, 23.63], [3.26, 3.22, 23.74], [6.83, 3.33, 23.74], [5.58, 7.18, 24.8], [2.91, 1.71, 24.9], [5.06, 3.14, 24.39], [5.38, 0.22, 24.28], [7.43, 2.05, 25.06], [6.98, 4.79, 24.91], [9.35, 7.44, 25.36], [3.99, 0.28, 25.66], [3.39, 6.11, 25.83], [7.54, 6.96, 26.26], [5.06, 1.65, 26.47], [7.37, 2.07, 46.85], [6.83, 0.14, 46.94], [5.63, 8.14, 46.94], [2.88, 0.75, 45.6], [9.58, 7.53, 45.6], [8.69, 6.21, 45.72], [1.38, 1.43, 45.4], [3.88, 6.85, 45.41], [5.94, 8.2, 44.23], [6.52, 0.08, 44.23], [7.37, 2.07, 43.82], [7.55, 8.27, 42.92], [1.84, 2.17, 42.6], [3.43, 6.11, 42.6], [3.03, 6.96, 41.28], [2.23, 1.32, 41.28], [3.95, 8.28, 41.28], [8.71, 7.56, 41.28], [3.75, 0.71, 41.28], [3.43, 6.12, 39.94], [1.83, 2.16, 39.93], [7.55, 8.27, 39.65], [7.37, 2.07, 38.67], [6.57, 0.09, 38.39], [5.89, 8.18, 38.39], [2.85, 0.76, 37.05], [2.42, 7.52, 37.05], [8.68, 6.21, 37.05], [1.33, 1.36, 37.05], [3.93, 6.91, 37.05], [5.89, 8.18, 35.71], [6.57, 0.09, 35.71], [7.37, 2.07, 35.42], [7.55, 8.27, 34.44], [1.84, 2.16, 34.16], [3.43, 6.12, 34.16], [3.03, 6.96, 32.82], [2.23, 1.32, 32.82], [3.95, 8.28, 32.82], [8.71, 7.56, 32.82], [3.75, 0.71, 32.82], [3.44, 6.12, 31.48], [1.85, 2.17, 31.48], [7.56, 8.26, 31.18], [7.35, 2.08, 30.3], [9.16, 8.28, 29.85], [5.9, 8.21, 29.88], [2.72, 0.83, 28.63], [2.48, 7.46, 28.53], [8.86, 6.08, 28.48], [1.21, 1.38, 28.69], [4.02, 6.88, 28.6], [2.81, 0.01, 27.16], [9.56, 8.28, 27.12], [7.13, 2.1, 27.17], [5.09, 6.21, 46.85], [4.55, 4.28, 46.94], [7.9, 4.0, 46.94], [7.8, 4.88, 45.6], [4.66, 3.4, 45.6], [3.77, 2.07, 45.72], [6.3, 5.56, 45.4], [6.16, 2.71, 45.41], [8.21, 4.07, 44.23], [4.25, 4.21, 44.23], [5.09, 6.21, 43.82], [2.63, 4.14, 42.92], [6.76, 6.31, 42.6], [5.71, 1.97, 42.6], [5.31, 2.83, 41.28], [7.15, 5.45, 41.28], [6.22, 4.15, 41.28], [3.79, 3.42, 41.28], [8.67, 4.85, 41.28], [5.71, 1.98, 39.94], [6.76, 6.3, 39.93], [2.63, 4.14, 39.65], [5.09, 6.21, 38.67], [4.3, 4.23, 38.39], [8.17, 4.05, 38.39], [7.77, 4.9, 37.05], [4.69, 3.38, 37.05], [3.76, 2.08, 37.05], [6.25, 5.49, 37.05], [6.21, 2.78, 37.05], [8.17, 4.05, 35.71], [4.29, 4.23, 35.71], [5.09, 6.21, 35.42], [2.63, 4.14, 34.44], [6.76, 6.3, 34.16], [5.71, 1.98, 34.16], [5.31, 2.83, 32.82], [7.15, 5.45, 32.82], [6.22, 4.15, 32.82], [3.79, 3.42, 32.82], [8.67, 4.85, 32.82], [5.69, 1.95, 31.5], [6.76, 6.31, 31.48], [2.62, 4.16, 31.19], [5.13, 6.19, 30.21], [4.27, 4.26, 29.92], [8.14, 4.06, 29.95], [7.81, 4.86, 28.55], [4.62, 3.38, 28.59], [3.56, 2.18, 28.58], [6.35, 5.6, 28.6], [6.07, 2.66, 28.77], [7.96, 3.88, 27.28], [4.58, 4.2, 27.22], [5.06, 6.05, 26.96]], "largest_force_eV_per_A": 0.058}, "notes_on_the_results": {"warnings": ["Alone, the slab of MgPdF₆ has states deep in its gap, as a face that isn't fully reconstructed does. Its bare levels, the dipole and the work may therefore be far from a real surface's, and so may the line-up where the crystals hardly bond.", "The joined cell has rearranged, moving an atom of F in MgPdF₆ by 2.3 Å, and another search could end elsewhere.", "The crystals have begun to react or mix, and the values include that. These atoms have lost at least half of their shortest bonds to their own crystal, and are bonded to the other: 2 F of MgPdF₆ (from Mg to Sc) and 1 F of MgPdF₆ (from Pd to Sc)."]}, "run_times": ["structure search with the learned potential PET-MAD and D3 (206 atoms): 680 s on 16 vCPUs (AMD EPYC).", "r²SCAN+rVV10 potentials and edges of a bulk crystal in our DFT code, 2 runs (8 to 11 atoms): 5 to 14 s each on 16 vCPUs (AMD EPYC, Intel Xeon).", "HSE06 band edges of a bulk crystal in our DFT code, 2 runs (8 to 11 atoms): 7 to 21 s each on 16 vCPUs (AMD EPYC, Intel Xeon).", "r²SCAN+rVV10 relaxation of a slab in our DFT code, 3 runs (96 to 206 atoms): 49 to 475 s each on 16 vCPUs (AMD EPYC).", "r²SCAN+rVV10 single point of a slab in our DFT code, 3 runs (96 to 206 atoms): 80 to 534 s each on 16 vCPUs (AMD EPYC, Intel Xeon)."]}